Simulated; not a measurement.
{"series": "Reactions of TiHF3 in the gas: exchange at Ti–F", "what_changes": "the other molecule", "about": "These values are gathered from the members' own records, and the series may have further members that aren't given here. A pair of members is compared in the methods that have both. The methods disagree on it if two put it in opposite orders, each by more than any stated margin, and it's otherwise too close to tell if one is within that margin. Signs are counted likewise. A percentage is null where the mean size is within the margin. Agreement between methods doesn't show that they're right.", "quantities": [{"quantity": "the reaction's enthalpy at 298 K, in kJ/mol", "methods_and_checks": ["Single points in def2-TZVPD in PySCF, on ωB97X-D3(BJ) structures (or in a few cases ωB97X-V's) that the learned potential OrbMol-v2 proposed, with harmonic thermal terms. Each is one reaction of free molecules in the gas, which was listed by rule, and the pair may react faster in another way. Against measurements on small molecules, ωB97M-V missed three of our five marks. Its reaction enthalpies are off by 7 kJ/mol on average (8%) in 27 cases with no transition metal, which passed, and by 20 (24%) in 14 with one, which missed. Its 16 rates of abstraction are off threefold on average, which passed. Its 12 other rates are off twentyfold, and their changes between like cases by 106%, which missed. The worst are its only two of transition metals: Ti(NMe2)4 with NH3 is ten million times too slow, for no known reason, and Fe(CO)4 with H2, which changes spin, 20,000 times too fast. Its 20 activation energies are off by 7 kJ/mol (42%), which missed. In that order CCSD(T), which lacks that Ti case, is off by 6%, 16%, elevenfold, eightfold and 21%. Four more cases have no calculated rate. Nearly all the rates are of silanes and germanes, and none is of Mo, W, Ru, Rh or Ir, nor of an exchange between centres, a silylation, an addition to an oxo or a transfer of O."], "members": [{"member": "TiHF3 + AlH3 → TiH2F2 + AlH2F", "note": "Its own record has doubts.", "ωB97M-V": 24.9, "PW6B95-D3(BJ)": 29.0, "PBE0-D3(BJ)": 34.3, "r²SCAN-D4": 39.5}, {"member": "TiHF3 + BH3 → TiH2F2 + BH2F", "note": "Its own record has doubts.", "ωB97M-V": 63.0, "PW6B95-D3(BJ)": 63.6, "PBE0-D3(BJ)": 68.0, "r²SCAN-D4": 78.5}, {"member": "TiHF3 + H2 → TiH2F2 + HF", "ωB97M-V": 201.5, "PW6B95-D3(BJ)": 207.0, "PBE0-D3(BJ)": 203.4, "r²SCAN-D4": 224.5}, {"member": "TiHF3 + SiH4 → TiH2F2 + SiH3F", "ωB97M-V": 88.8, "PW6B95-D3(BJ)": 94.0, "PBE0-D3(BJ)": 99.7, "r²SCAN-D4": 106.7}], "agreement": {"margin": 4.0, "all methods": {"on_each_member's_sign": {"agree": 4, "disagree": 0}, "on_each_pair's_order": {"agree": 6, "disagree": 0}}, "PW6B95-D3(BJ) against ωB97M-V": {"on_each_member's_sign": {"agree": 4, "disagree": 0}, "on_each_pair's_order": {"agree": 6, "disagree": 0}, "mean_difference": 3.85, "mean_absolute_difference_as_percent_of_the_mean_size": 4.1, "mean_absolute_difference_in_changes_between_members_as_percent_of_their_mean_size": 2.8}, "PBE0-D3(BJ) against ωB97M-V": {"on_each_member's_sign": {"agree": 4, "disagree": 0}, "on_each_pair's_order": {"agree": 6, "disagree": 0}, "mean_difference": 6.8, "mean_absolute_difference_as_percent_of_the_mean_size": 7.2, "mean_absolute_difference_in_changes_between_members_as_percent_of_their_mean_size": 5.7}, "r²SCAN-D4 against ωB97M-V": {"on_each_member's_sign": {"agree": 4, "disagree": 0}, "on_each_pair's_order": {"agree": 6, "disagree": 0}, "mean_difference": 17.8, "mean_absolute_difference_as_percent_of_the_mean_size": 18.8, "mean_absolute_difference_in_changes_between_members_as_percent_of_their_mean_size": 5.0}}}]}